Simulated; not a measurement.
{"series": "Covers on the 1.89 nm (111) film of Al3Sc (L12)", "what_changes": "the element on its upper face, at 3.5 atoms per nm²", "about": "These values are gathered from the members' own records, and the series may have further members that aren't given here. A pair of members is compared in the methods that have both. The methods disagree on it if two put it in opposite orders, each by more than any stated margin, and it's otherwise too close to tell if one is within that margin. Signs are counted likewise. A percentage is null where the mean size is within the margin. Agreement between methods doesn't show that they're right.", "quantities": [{"quantity": "the change in the ballistic conductance along [10-1], in % of the bare film's", "methods_and_checks": [{"for": ["F", "H", "O"], "about": "Plane-wave DFT in VASP, for perfect, free-standing cuts through the crystal, relaxed in r²SCAN, and scaled to each other method's lattice. The cover has one atom in each repeat of the bare film, or 3.5 per nm². It's perfectly ordered, so it changes the bands but scatters nothing. Its atoms lie 5.8 Å apart, in rows that are 5.0 Å apart and run at 60° to [10-1] and 30° to [1-21]. Sizes are nominal. The ballistic conductance counts the open channels at 300 K, and isn't a resistivity. It hasn't been checked against measurements."}, {"for": ["N"], "about": "Plane-wave DFT in VASP, for perfect, free-standing cuts through the crystal, relaxed in r²SCAN, and scaled to each other method's lattice. The cover has one atom in each repeat of the bare film, or 3.5 per nm². It's perfectly ordered, so it changes the bands but scatters nothing. Its atoms lie 5.8 Å apart, in rows that are 5.0 Å apart and run at 0° to [10-1] and 90° to [1-21]. Sizes are nominal. The ballistic conductance counts the open channels at 300 K, and isn't a resistivity. It hasn't been checked against measurements."}], "members": [{"member": "F", "r²SCAN": -14.0, "PBEsol": -12.0, "RPBE": -13.0}, {"member": "H", "r²SCAN": -16.0, "PBEsol": -12.0, "RPBE": -14.0}, {"member": "N", "r²SCAN": -11.0, "PBEsol": -9.0, "RPBE": -10.0}, {"member": "O", "r²SCAN": -16.0, "PBEsol": -13.0, "RPBE": -15.0}], "agreement": {"margin": 3.0, "all methods": {"on_each_member's_sign": {"agree": 4, "disagree": 0}, "on_each_pair's_order": {"agree": 1, "disagree": 0, "too_close_to_tell": 5}}, "PBEsol against r²SCAN": {"on_each_member's_sign": {"agree": 4, "disagree": 0}, "on_each_pair's_order": {"agree": 1, "disagree": 0, "too_close_to_tell": 5}, "mean_difference": 2.75, "mean_absolute_difference_as_percent_of_the_mean_size": 19.3, "mean_absolute_difference_in_changes_between_members_as_percent_of_their_mean_size": null}, "RPBE against r²SCAN": {"on_each_member's_sign": {"agree": 4, "disagree": 0}, "on_each_pair's_order": {"agree": 2, "disagree": 0, "too_close_to_tell": 4}, "mean_difference": 1.25, "mean_absolute_difference_as_percent_of_the_mean_size": 8.8, "mean_absolute_difference_in_changes_between_members_as_percent_of_their_mean_size": null}}}, {"quantity": "the change in the ballistic conductance along [1-21], in % of the bare film's", "methods_and_checks": [{"for": ["F", "H", "O"], "about": "Plane-wave DFT in VASP, for perfect, free-standing cuts through the crystal, relaxed in r²SCAN, and scaled to each other method's lattice. The cover has one atom in each repeat of the bare film, or 3.5 per nm². It's perfectly ordered, so it changes the bands but scatters nothing. Its atoms lie 5.8 Å apart, in rows that are 5.0 Å apart and run at 60° to [10-1] and 30° to [1-21]. Sizes are nominal. The ballistic conductance counts the open channels at 300 K, and isn't a resistivity. It hasn't been checked against measurements."}, {"for": ["N"], "about": "Plane-wave DFT in VASP, for perfect, free-standing cuts through the crystal, relaxed in r²SCAN, and scaled to each other method's lattice. The cover has one atom in each repeat of the bare film, or 3.5 per nm². It's perfectly ordered, so it changes the bands but scatters nothing. Its atoms lie 5.8 Å apart, in rows that are 5.0 Å apart and run at 0° to [10-1] and 90° to [1-21]. Sizes are nominal. The ballistic conductance counts the open channels at 300 K, and isn't a resistivity. It hasn't been checked against measurements."}], "members": [{"member": "F", "r²SCAN": -16.0, "PBEsol": -13.0, "RPBE": -16.0}, {"member": "H", "r²SCAN": -15.0, "PBEsol": -11.0, "RPBE": -13.0}, {"member": "N", "r²SCAN": -10.0, "PBEsol": -8.0, "RPBE": -8.0}, {"member": "O", "r²SCAN": -11.0, "PBEsol": -9.0, "RPBE": -10.0}], "agreement": {"margin": 3.0, "all methods": {"on_each_member's_sign": {"agree": 4, "disagree": 0}, "on_each_pair's_order": {"agree": 2, "disagree": 0, "too_close_to_tell": 4}}, "PBEsol against r²SCAN": {"on_each_member's_sign": {"agree": 4, "disagree": 0}, "on_each_pair's_order": {"agree": 2, "disagree": 0, "too_close_to_tell": 4}, "mean_difference": 2.75, "mean_absolute_difference_as_percent_of_the_mean_size": 21.2, "mean_absolute_difference_in_changes_between_members_as_percent_of_their_mean_size": 31.8}, "RPBE against r²SCAN": {"on_each_member's_sign": {"agree": 4, "disagree": 0}, "on_each_pair's_order": {"agree": 3, "disagree": 0, "too_close_to_tell": 3}, "mean_difference": 1.25, "mean_absolute_difference_as_percent_of_the_mean_size": 9.6, "mean_absolute_difference_in_changes_between_members_as_percent_of_their_mean_size": 31.8}}}]}